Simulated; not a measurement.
{"formula": "Ba3PdAl10O20", "space_group": "C2/m", "property": "Raman spectrum", "method": {"name": "harmonic modes at Γ, from force constants, Born charges and Raman tensors by perturbation theory in r²SCAN, with Placzek's formula for a powder's areas at 532 nm and 300 K, off resonance", "program": "The DFT code, with our own scripts for the modes, their symmetries and their areas", "known_error": "In our tests on 40 insulators, half of 110 measured Raman lines were met within 1.4%, and nine in ten within 7%; the line of largest area was the one that is measured strongest in 8 of 10 crystals (whose spectra we took from memory), and no efficiency was set against a measured one."}, "notes": ["Strongest means of largest area. Widths aren't calculated, and a narrow line may stand taller.", "Only a few kinds of bond are examined in naming a mode's motion, so it may also stretch others.", "The remaining notes are on the crystal's structure and ground state.", "In our tests on compounds of Rh, Ir, Pd, Pt or Au with oxygen or a halogen, the gap in r²SCAN was typically 30 to 50% narrower than HSE06's, which may itself be too wide."], "caution": "Some of these results are doubtful; see the notes after them.", "structure": {"cell": {"a": 15.597, "b": 11.328, "c": 5.031, "beta": 107.85}, "sites": [["Ba", "2a", 0, 0, 0], ["Ba", "4i", 0.2773, 0, 0.2553], ["Pd", "2b", 0, 0.5, 0], ["Al", "4h", 0, 0.3651, 0.5], ["Al", "8j", 0.1357, 0.287, 0.1647], ["Al", "8j", 0.147, 0.14, 0.6605], ["O", "4i", 0.1066, 0, 0.5331], ["O", "4i", 0.436, 0, 0.5967], ["O", "8j", 0.0702, 0.3753, 0.8817], ["O", "8j", 0.0855, 0.2553, 0.4344], ["O", "8j", 0.138, 0.1518, 0.999], ["O", "8j", 0.2387, 0.3563, 0.3085]], "relaxed_in": "r²SCAN", "starting_structure": "a guess, made by putting other elements into another crystal's structure, and relaxing or resizing it with learned potentials"}, "values": {"lines_allowed_by_symmetry": 48, "strongest_line_cm-1": 651, "strongest_line_percent_of_area": 27, "strongest_line_efficiency_1e-9_per_cm_per_sr": 160, "total_efficiency_1e-9_per_cm_per_sr": 580, "lines": [{"frequency_cm-1": 73, "symmetry": "Ag", "area_percent_of_strongest": 4, "kinetic_energy_and_motion": "Ba 98%"}, {"frequency_cm-1": 79, "symmetry": "Bg", "area_percent_of_strongest": 2, "kinetic_energy_and_motion": "Ba 88%"}, {"frequency_cm-1": 120, "symmetry": "Ag", "area_percent_of_strongest": 1, "kinetic_energy_and_motion": "Ba 93%"}, {"frequency_cm-1": 154, "symmetry": "Ag", "area_percent_of_strongest": "<1", "kinetic_energy_and_motion": "O 67%, Al 32%"}, {"frequency_cm-1": 174, "symmetry": "Bg", "area_percent_of_strongest": 2, "kinetic_energy_and_motion": "O 78%, Al 17%"}, {"frequency_cm-1": 177, "symmetry": "Bg", "area_percent_of_strongest": 3, "kinetic_energy_and_motion": "O 70%, Al 27%"}, {"frequency_cm-1": 183, "symmetry": "Ag", "area_percent_of_strongest": 2, "kinetic_energy_and_motion": "O 81%, Al 18%"}, {"frequency_cm-1": 195, "symmetry": "Bg", "area_percent_of_strongest": 4, "kinetic_energy_and_motion": "O 60%, Al 38%"}, {"frequency_cm-1": 213, "symmetry": "Ag", "area_percent_of_strongest": 3, "kinetic_energy_and_motion": "O 59%, Al 37%"}, {"frequency_cm-1": 217, "symmetry": "Bg", "area_percent_of_strongest": "<1", "kinetic_energy_and_motion": "Al 52%, O 48%"}, {"frequency_cm-1": 229, "symmetry": "Bg", "area_percent_of_strongest": 1, "kinetic_energy_and_motion": "O 72%, Al 28%"}, {"frequency_cm-1": 242, "symmetry": "Ag", "area_percent_of_strongest": 4, "kinetic_energy_and_motion": "O 72%, Al 27%"}, {"frequency_cm-1": 272, "symmetry": "Bg", "area_percent_of_strongest": 1, "kinetic_energy_and_motion": "O 51%, Al 49%"}, {"frequency_cm-1": 277, "symmetry": "Ag", "area_percent_of_strongest": 8, "kinetic_energy_and_motion": "O 60%, Al 38%"}, {"frequency_cm-1": 280, "symmetry": "Bg", "area_percent_of_strongest": "<1", "kinetic_energy_and_motion": "O 53%, Al 47%"}, {"frequency_cm-1": 300, "symmetry": "Ag", "area_percent_of_strongest": 2, "kinetic_energy_and_motion": "O 83%, Al 17%"}, {"frequency_cm-1": 330, "symmetry": "Bg", "area_percent_of_strongest": 4, "kinetic_energy_and_motion": "O 69%, Al 31%"}, {"frequency_cm-1": 349, "symmetry": "Ag", "area_percent_of_strongest": 2, "kinetic_energy_and_motion": "O 58%, Al 42%"}, {"frequency_cm-1": 358, "symmetry": "Ag", "area_percent_of_strongest": 2, "kinetic_energy_and_motion": "O 85%"}, {"frequency_cm-1": 359, "symmetry": "Bg", "area_percent_of_strongest": 2, "kinetic_energy_and_motion": "O 52%, Al 48%; stretches Al–O"}, {"frequency_cm-1": 380, "symmetry": "Ag", "area_percent_of_strongest": 4, "kinetic_energy_and_motion": "O 70%, Al 30%"}, {"frequency_cm-1": 398, "symmetry": "Bg", "area_percent_of_strongest": 5, "kinetic_energy_and_motion": "Al 54%, O 46%"}, {"frequency_cm-1": 404, "symmetry": "Ag", "area_percent_of_strongest": "<1", "kinetic_energy_and_motion": "Al 61%, O 39%"}, {"frequency_cm-1": 421, "symmetry": "Bg", "area_percent_of_strongest": "<1", "kinetic_energy_and_motion": "O 73%, Al 27%"}, {"frequency_cm-1": 437, "symmetry": "Bg", "area_percent_of_strongest": 1, "kinetic_energy_and_motion": "O 73%, Al 27%"}, {"frequency_cm-1": 438, "symmetry": "Ag", "area_percent_of_strongest": 3, "kinetic_energy_and_motion": "O 70%, Al 30%"}, {"frequency_cm-1": 486, "symmetry": "Ag", "area_percent_of_strongest": 12, "kinetic_energy_and_motion": "O 73%, Al 27%"}, {"frequency_cm-1": 512, "symmetry": "Bg", "area_percent_of_strongest": 3, "kinetic_energy_and_motion": "Al 67%, O 33%; stretches Al–O"}, {"frequency_cm-1": 524, "symmetry": "Ag", "area_percent_of_strongest": 5, "kinetic_energy_and_motion": "O 79%, Al 21%"}, {"frequency_cm-1": 525, "symmetry": "Bg", "area_percent_of_strongest": "<1", "kinetic_energy_and_motion": "Al 55%, O 45%; stretches Al–O"}, {"frequency_cm-1": 552, "symmetry": "Ag", "area_percent_of_strongest": 11, "kinetic_energy_and_motion": "O 59%, Al 41%; stretches Al–O"}, {"frequency_cm-1": 574, "symmetry": "Ag", "area_percent_of_strongest": 69, "kinetic_energy_and_motion": "O 92%"}, {"frequency_cm-1": 579, "symmetry": "Bg", "area_percent_of_strongest": 33, "kinetic_energy_and_motion": "O 88%"}, {"frequency_cm-1": 631, "symmetry": "Ag", "area_percent_of_strongest": 7, "kinetic_energy_and_motion": "Al 52%, O 48%; stretches Al–O"}, {"frequency_cm-1": 637, "symmetry": "Bg", "area_percent_of_strongest": 2, "kinetic_energy_and_motion": "Al 68%, O 32%; stretches Al–O"}, {"frequency_cm-1": 651, "symmetry": "Ag", "area_percent_of_strongest": 100, "kinetic_energy_and_motion": "O 97%"}, {"frequency_cm-1": 664, "symmetry": "Bg", "area_percent_of_strongest": "<1", "kinetic_energy_and_motion": "O 59%, Al 41%; stretches Al–O"}, {"frequency_cm-1": 665, "symmetry": "Ag", "area_percent_of_strongest": 8, "kinetic_energy_and_motion": "O 50%, Al 50%; stretches Al–O"}, {"frequency_cm-1": 697, "symmetry": "Bg", "area_percent_of_strongest": 1, "kinetic_energy_and_motion": "O 78%, Al 22%; stretches Al–O"}, {"frequency_cm-1": 713, "symmetry": "Ag", "area_percent_of_strongest": 3, "kinetic_energy_and_motion": "O 65%, Al 35%; stretches Al–O"}, {"frequency_cm-1": 724, "symmetry": "Ag", "area_percent_of_strongest": 8, "kinetic_energy_and_motion": "O 59%, Al 41%; stretches Al–O"}, {"frequency_cm-1": 763, "symmetry": "Bg", "area_percent_of_strongest": 5, "kinetic_energy_and_motion": "O 78%, Al 22%; stretches Al–O"}, {"frequency_cm-1": 804, "symmetry": "Ag", "area_percent_of_strongest": 28, "kinetic_energy_and_motion": "O 78%, Al 22%; stretches Al–O"}, {"frequency_cm-1": 816, "symmetry": "Bg", "area_percent_of_strongest": "<1", "kinetic_energy_and_motion": "O 81%, Al 19%; stretches Al–O"}, {"frequency_cm-1": 834, "symmetry": "Ag", "area_percent_of_strongest": 6, "kinetic_energy_and_motion": "O 72%, Al 28%; stretches Al–O"}, {"frequency_cm-1": 853, "symmetry": "Bg", "area_percent_of_strongest": 3, "kinetic_energy_and_motion": "O 74%, Al 26%; stretches Al–O"}, {"frequency_cm-1": 892, "symmetry": "Bg", "area_percent_of_strongest": "<1", "kinetic_energy_and_motion": "O 80%, Al 20%; stretches Al–O"}, {"frequency_cm-1": 912, "symmetry": "Ag", "area_percent_of_strongest": 3, "kinetic_energy_and_motion": "O 79%, Al 21%; stretches Al–O"}], "optical_modes_by_where_symmetry_allows_them": {"Raman": "25Ag + 23Bg", "infrared": "23Au + 28Bu"}, "mean_electronic_permittivity": 3.29}, "ground_state": {"method": "r²SCAN", "program": "dft", "energy_above_hull_meV_per_atom": 0, "magnetic_order": "none"}, "notes_on_the_results": {"notes": ["The line at 574 cm⁻¹ is 69% as strong as the strongest, so the calculation's error could make them change places.", "In the vibration at 651 cm⁻¹, with the largest move of an atom taken as 0.1 Å, the first-order changes of length include −0.01 to +0.02 Å for Al–O (1.73 to 1.97 Å long, and changing most at 1.75), −0.10 to −0.01 Å for Pd–O (1.97 to 1.99 Å long) and −0.01 to +0.08 Å for Ba–O (2.54 to 3.02 Å long, and changing most at 2.54).", "For the three strongest lines, the sites with at least 15% of the kinetic energy are: O2 (89%) in the Ag line at 651 cm⁻¹; O3 (73%) in the Ag line at 574 cm⁻¹; O3 (83%) in the Bg line at 579 cm⁻¹. An element's sites are numbered in the structure's order.", "With a least direct gap of only 2.57 eV in r²SCAN, the Raman strengths are rough, and in our test a gap of 1.2 eV gave ZnO the wrong strongest line. They grow fast as a gap narrows, so any error in the gap shows in them, and a laser of 2.33 eV that is near the real gap, or above it, gives other strengths, by resonance.", "A separate calculation of its harmonic spectrum, by frozen waves, found no imaginary mode at its own wavevectors."]}, "run_times": {"this_property": ["r²SCAN DFPT Γ-point phonons, permittivity and Born charges with their ground state (34 atoms, 40 k-points, further k-points of its own for the field's response): 1.8 min on 16 vCPUs (AMD EPYC).", "r²SCAN DFPT Raman tensors and χ⁽²⁾ with their ground state (34 atoms, 45 k-points, further k-points of its own for the field's response): 2.8 min on 16 vCPUs (Intel Xeon).", "Together these used 73 vCPU-minutes."]}}